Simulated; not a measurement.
{"material": "P6₃/mmc Nd(0001) on R-3m RbYS₂(10-14)", "family": "metals on semiconductors and insulators", "design": {"substrate": "RbYS2", "film": "Nd", "fit": 1}, "method": "One abrupt interface between two stoichiometric slabs in vacuum, at 0 K, with the film strained to the substrate. Indices are on the axes of each space group's standard setting. Each crystal was relaxed beforehand in r²SCAN+rVV10 in VASP. The learned potential PET-MAD ranked its faces and endings, and with D3 chose the arrangement, and but for magnetic metals and some other magnets set the film's thinning and inner displacements and each slab's far face, which DFT holds as they are. r²SCAN+rVV10 in our DFT code (PAW, 480 eV, dipole correction) relaxed up to 6 Å on each side of the interface, and the same atoms of each slab alone, for up to three pairs of endings. The values are those of the pair with the highest work of separation less the cost of its two cuts, which is the potential's less what the bare slabs gain in DFT. Band edges are those of the unstrained bulk crystals in HSE06, plus any spin–orbit shift from r²SCAN in VASP, lined up by the atoms' potentials in each slab's middle, and followed to the interface along any field there.", "check_against_measurements": {"summary": "The barriers were compared with published measurements on 249 pairs, whatever face was measured and with a pair's two barriers related by its measured gap, and were 0.45 eV off for electrons and 0.53 for holes (root mean square), with the largest misses on wide gaps. Their differences between two substrates under one metal beat predicting none, though for electrons only narrowly without the gaps of over 5 eV, but those between two metals on one substrate didn't: they were 0.44 eV off against 0.38, though 70% of those measured at 0.2 eV or more had the right sign. The works were compared with those of 62 pairs, mostly from liquid drops on ceramics or glass and then raised by 28% (the median by which the solid metals' calculated surface energies exceed their liquids' measured surface tensions), and were 0.76 J/m² too high on average, most of all on nitrides, SiC and diamond, and their differences were worse than predicting none (1.04 against 0.54 J/m²). The dipole is unchecked. Where two metals' barriers were calculated to differ by 0.65 eV or more, the measured difference was typically a third of that, so a ranking of metals is the calculation's, and may not hold in real contacts. The 25 electron barriers that were calculated at 0.6 eV or less, with 1.5 eV or more for holes, were 0.5 eV too low on average. About a fifth of the library was added after this comparison: most of its magnets, ordered alloys and semimetals, every crystal of over 24 atoms, and those with Pr, Nd or a noble gas. Eleven electron barriers with those metals, seven of them Cr's, were then 0.77 eV off, or 0.43 without Cr on BN, which was 2.2 eV too low. Three more were stopped unfinished.", "properties": {"electron barrier": {"bar": "missed, with an error in a change of substrate of 0.63 eV, against a bar of 0.40 and 1.31 for predicting no change", "least_change_taken_as_resolved": "0.65 eV"}, "hole barrier": {"bar": "missed, with an error in a change of substrate of 0.80 eV, against a bar of 0.40 and 1.71 for predicting no change", "least_change_taken_as_resolved": "0.8 eV"}}, "failed": {"a barrier's change between two metals on one substrate": "an error of 0.44 eV, against a bar of 0.40 and 0.38 for predicting no change", "work of separation": "an error in a change of 1.04 J/m², against a bar of 0.45 and 0.54 for predicting no change"}}, "known_limit": "Against measurements of liquid metals on crystals with a gap, this method's works of separation did worse than predicting no change. They are those of ideal, clean faces, and can be many times the measured ones, above all on diamond, SiC and nitrides. Our DFT code often warns that a k-mesh, which is shifted off Γ, lacks the crystal's symmetry. For 107 bulk crystals with that warning, the HSE06 gaps were within 0.1 eV of VASP's. Its effect on the slabs is untested.", "warnings": ["The 4f electrons of Nd are held in the core, as for a trivalent atom, by pslibrary's PAW files with an added f projector that was set by agreement with VASP.", "Nothing tests how far the two crystals would react in time, or whether this interface could be grown. Other faces, endings or oxygen contents can give very different values."], "caution": "Some of these results are doubtful; see the notes after them.", "substrate": {"formula": "RbYS2", "space_group": "R-3m", "lattice_lengths_A": [4.047, 4.047, 22.85], "face": "(10-14)", "cells_in_the_ending": 1, "outer_planes_before_relaxing": "RbYS, S at 0.4 Å, RbYS at 3.1 Å", "on_the_relaxed_bare_face": "each element's outermost atom lies at a depth of 0.0 Å for Rb, 0.1 Å for S and 0.5 Å for Y", "hse06_gap_eV": 3.22, "r2scan_rvv10_gap_without_spin_orbit_coupling_eV": 2.65, "spin_orbit_coupling_included": true, "bare_ionisation_energy_eV": 5.21, "bare_electron_affinity_eV": 1.99}, "film": {"formula": "Nd", "space_group": "P6_3/mmc", "lattice_lengths_A": [3.691, 3.691, 11.843], "face": "(0001)", "cells_in_the_ending": 1, "outer_planes_before_relaxing": "Nd, Nd at 3.0 Å", "note": "The lattice lengths are the unstrained crystal's, and the bare levels the strained film's.", "bare_work_function_eV": 3.34}, "fit": "12 cells of Nd(0001) on 4 of RbYS₂(10-14), with [5-1-40] along [3-2-1-1], in 144.7 Å² and 160 atoms; the film is strained by +2.4% and −0.2% in the plane and −1.6% along its normal", "values": {"electron_barrier_eV": 0.28, "hole_barrier_eV": 2.94, "work_of_separation_J_per_m2": 0.86, "shortest_distance_across_A": 2.82, "interface_dipole_eV": 1.07}, "standard_errors": {"electron_barrier_eV": 0.2, "hole_barrier_eV": 0.2, "interface_dipole_eV": 0.2}, "definitions": {"electron_barrier_eV": "The substrate's conduction edge less the Fermi level.", "hole_barrier_eV": "The Fermi level less the substrate's valence edge.", "work_of_separation_J_per_m2": "The energy to part the interface into two relaxed slabs, with the film still strained.", "shortest_distance_across_A": "The shortest distance between an atom of the substrate and one of the film.", "interface_dipole_eV": "How far joining raises the film's levels against the substrate's, from where a common vacuum level puts them.", "standard_errors": "Rough allowances for tied endings, a field in a slab, charge in r²SCAN's bands or a semimetal's gap on the k-mesh. They aren't statistical, and leave out the method's own error."}, "search": ["the learned potential PET-MAD, with D3's dispersion, relaxed 32 placings, and has a work of separation of 0.88 J/m² for this one", "RbYS₂ ends, before relaxing and in one cell of its face, in RbYS, S at 0.4 Å, RbYS at 3.1 Å", "Nd ends, before relaxing and in one cell of its face, in Nd, Nd at 3.0 Å", "the potential has no spin, and was given La in place of Nd"], "other_endings": [], "bonding": "shortest distance across 2.82 Å (Nd–S, the film's atom first); contacts within 1.17 times their covalent radii and 0.7 Å of both atoms' shortest: Nd–S 8.3 per nm² at 2.82–3.50 Å, Nd–Y 3.5 per nm² at 3.41–3.96 Å, Nd–Rb 2.8 per nm² at 3.58–3.82 Å", "structure": {"cell_A": [[4.047, 8.936, 0.0], [-12.142, 8.936, 0.0], [0.0, 0.0, 43.2]], "symbols": "S Rb Y S S Rb Y S S Rb Y S S Rb Y S S Rb Y S S Rb Y S S Rb Y S S Rb Y S S Rb Y S S Rb Y S S Rb Y S S Rb Y S S Rb Y S S Rb Y S S Rb Y S S Rb Y S S Rb Y S S Rb Y S S Rb Y S S Rb Y S S Rb Y S S Rb Y S S Rb Y S S Rb Y S S Rb Y S S Rb Y S S Rb Y S S Rb Y S Nd Nd Nd Nd Nd Nd Nd Nd Nd Nd Nd Nd Nd Nd Nd Nd Nd Nd Nd Nd Nd Nd Nd Nd Nd Nd Nd Nd Nd Nd Nd Nd Nd Nd Nd Nd Nd Nd Nd Nd Nd Nd Nd Nd Nd Nd Nd Nd", "substrate_atoms": 112, "positions_from_the_learned_potential_A": [[-6.07, 9.47, 6.64], [-8.09, 6.79, 6.6], [-4.05, 11.19, 7.08], [-6.07, 13.1, 7.07], [-4.05, 11.29, 9.72], [-10.12, 8.66, 9.82], [-6.07, 13.2, 9.82], [-8.1, 6.1, 10.04], [-6.07, 13.14, 12.6], [-4.05, 10.54, 12.83], [-8.1, 6.07, 12.83], [-10.12, 7.94, 13.05], [-8.1, 6.04, 15.59], [-6.07, 12.37, 15.82], [-10.12, 7.9, 15.82], [-4.05, 9.77, 16.04], [-10.12, 7.87, 18.58], [-4.05, 14.21, 18.8], [-4.05, 9.74, 18.8], [-6.07, 11.61, 19.03], [-4.05, 9.71, 21.57], [-6.05, 16.06, 21.8], [-6.08, 11.56, 21.78], [-4.05, 13.45, 22.01], [-6.06, 11.58, 24.74], [-8.05, 9.02, 24.89], [-8.2, 13.46, 24.71], [-6.02, 15.15, 25.54], [-2.02, 9.47, 6.64], [-4.04, 6.79, 6.6], [-0.0, 11.19, 7.08], [-2.02, 13.1, 7.07], [0.0, 11.29, 9.72], [-6.07, 8.66, 9.82], [-2.02, 13.2, 9.82], [-4.05, 6.1, 10.04], [-2.02, 13.14, 12.6], [-0.0, 10.54, 12.83], [-4.05, 6.07, 12.83], [-6.07, 7.94, 13.05], [-4.05, 6.04, 15.59], [-2.02, 12.37, 15.82], [-6.07, 7.9, 15.82], [-0.0, 9.77, 16.04], [-6.07, 7.87, 18.58], [-4.05, 5.27, 18.8], [-0.0, 9.74, 18.8], [-2.02, 11.61, 19.03], [-0.02, 9.69, 21.59], [-6.08, 7.09, 21.78], [-2.02, 11.56, 21.77], [-4.05, 4.5, 22.04], [-2.06, 11.49, 24.66], [-4.03, 8.86, 24.53], [-4.03, 13.37, 24.72], [-6.0, 6.11, 25.41], [-10.12, 9.47, 6.64], [-8.09, 15.72, 6.6], [-8.1, 11.19, 7.08], [-10.12, 13.1, 7.07], [-8.09, 11.29, 9.72], [2.03, 8.66, 9.82], [-10.12, 13.2, 9.82], [-8.1, 15.04, 10.04], [-10.12, 13.14, 12.6], [-8.1, 10.54, 12.83], [-8.1, 15.01, 12.83], [2.02, 7.94, 13.05], [-8.1, 14.97, 15.59], [-10.12, 12.37, 15.82], [2.02, 7.9, 15.82], [-8.1, 9.77, 16.04], [2.02, 7.87, 18.58], [-8.1, 14.21, 18.8], [-8.1, 9.74, 18.8], [-10.12, 11.61, 19.03], [-8.08, 9.7, 21.64], [2.0, 7.09, 21.69], [-10.12, 11.56, 21.76], [-8.07, 13.45, 22.01], [-10.13, 11.53, 24.55], [-8.05, 17.8, 24.6], [-0.03, 4.45, 24.73], [1.96, 6.36, 24.83], [2.03, 9.47, 6.64], [0.01, 6.79, 6.6], [-0.0, 2.26, 7.08], [-2.02, 4.17, 7.07], [0.0, 2.36, 9.72], [-2.02, 8.66, 9.82], [-2.02, 4.26, 9.82], [-0.0, 6.1, 10.04], [-2.02, 4.2, 12.6], [-0.0, 1.6, 12.83], [-0.0, 6.07, 12.83], [-2.02, 7.94, 13.05], [-0.0, 6.04, 15.59], [-2.02, 3.44, 15.82], [-2.02, 7.9, 15.82], [-0.0, 0.84, 16.04], [-2.02, 7.87, 18.58], [-0.0, 5.27, 18.8], [-0.0, 0.8, 18.8], [-2.02, 2.67, 19.03], [0.02, 0.74, 21.56], [-2.0, 7.08, 21.77], [-2.02, 2.6, 21.74], [-0.02, 4.48, 21.99], [-1.99, 2.46, 24.5], [-0.08, 8.87, 24.72], [-3.93, 4.34, 24.74], [-2.09, 6.23, 25.4], [-2.34, 3.3, 36.6], [-1.44, 1.28, 33.82], [0.26, 10.97, 30.71], [-1.93, 1.87, 27.43], [-2.0, 7.02, 36.6], [-1.1, 5.0, 33.82], [-3.63, 5.33, 30.6], [-1.52, 4.83, 28.12], [-1.66, 10.75, 36.6], [-0.76, 8.73, 33.82], [-3.15, 9.31, 30.6], [-0.85, 8.69, 28.49], [-5.37, 5.53, 36.6], [-4.47, 3.52, 33.82], [-3.24, 12.89, 30.66], [-1.56, 12.35, 27.68], [-5.04, 9.26, 36.6], [-4.14, 7.24, 33.82], [-6.35, 7.57, 30.89], [-4.25, 7.05, 27.64], [-4.7, 12.98, 36.6], [-3.8, 10.96, 33.82], [-6.11, 11.48, 30.95], [-4.25, 10.86, 27.53], [-8.41, 7.77, 36.6], [-7.51, 5.75, 33.82], [-5.99, 15.38, 30.69], [-7.88, 6.27, 27.82], [-8.07, 11.49, 36.6], [-7.17, 9.47, 33.82], [-9.75, 9.98, 30.89], [-7.54, 9.49, 28.84], [-7.73, 15.22, 36.6], [-6.84, 13.2, 33.82], [-9.14, 13.77, 30.39], [-6.54, 12.97, 27.75], [-11.44, 10.0, 36.6], [-10.55, 7.98, 33.82], [2.88, 8.58, 30.48], [-7.16, 16.68, 28.06], [1.04, 4.79, 36.6], [-10.21, 11.71, 33.82], [-0.32, 3.33, 30.59], [-10.42, 11.6, 27.53], [1.37, 8.51, 36.6], [2.27, 6.49, 33.82], [-0.2, 7.02, 30.96], [1.92, 6.08, 27.72]], "relaxed_positions_A": [[-6.07, 9.47, 6.64], [-8.09, 6.79, 6.6], [-4.05, 11.19, 7.08], [-6.07, 13.1, 7.07], [-4.05, 11.29, 9.72], [-10.12, 8.66, 9.82], [-6.07, 13.2, 9.82], [-8.1, 6.1, 10.04], [-6.07, 13.14, 12.6], [-4.05, 10.54, 12.83], [-8.1, 6.07, 12.83], [-10.12, 7.94, 13.05], [-8.1, 6.04, 15.59], [-6.07, 12.37, 15.82], [-10.12, 7.9, 15.82], [-4.05, 9.77, 16.04], [-10.12, 7.87, 18.58], [-4.05, 14.21, 18.8], [-4.05, 9.74, 18.8], [-6.07, 11.61, 19.03], [-4.05, 9.71, 21.58], [-6.08, 16.04, 21.81], [-6.08, 11.55, 21.81], [-4.05, 13.46, 22.05], [-6.12, 11.52, 24.67], [-8.09, 8.91, 24.71], [-8.18, 13.41, 24.68], [-6.04, 15.07, 25.6], [-2.02, 9.47, 6.64], [-4.04, 6.79, 6.6], [-0.0, 11.19, 7.08], [-2.02, 13.1, 7.07], [0.0, 11.29, 9.72], [-6.07, 8.66, 9.82], [-2.02, 13.2, 9.82], [-4.05, 6.1, 10.04], [-2.02, 13.14, 12.6], [0.0, 10.54, 12.83], [-4.05, 6.07, 12.83], [-6.07, 7.94, 13.05], [-4.05, 6.04, 15.59], [-2.02, 12.37, 15.82], [-6.07, 7.9, 15.82], [0.0, 9.77, 16.04], [-6.07, 7.87, 18.58], [-4.05, 5.27, 18.8], [0.0, 9.74, 18.8], [-2.02, 11.61, 19.03], [-0.01, 9.71, 21.55], [-6.06, 7.11, 21.82], [-2.01, 11.58, 21.81], [-4.03, 4.53, 22.0], [-1.97, 11.51, 24.62], [-4.06, 8.98, 24.67], [-4.07, 13.27, 24.74], [-6.04, 6.02, 25.54], [-10.12, 9.47, 6.64], [-8.09, 15.72, 6.6], [-8.1, 11.19, 7.08], [-10.12, 13.1, 7.07], [-8.09, 11.29, 9.72], [2.03, 8.66, 9.82], [-10.12, 13.2, 9.82], [-8.1, 15.04, 10.04], [-10.12, 13.14, 12.6], [-8.1, 10.54, 12.83], [-8.1, 15.01, 12.83], [2.02, 7.94, 13.05], [-8.1, 14.97, 15.59], [-10.12, 12.37, 15.82], [2.02, 7.9, 15.82], [-8.1, 9.77, 16.04], [2.02, 7.87, 18.58], [-8.1, 14.21, 18.8], [-8.1, 9.74, 18.8], [-10.12, 11.61, 19.03], [-8.1, 9.69, 21.58], [2.01, 7.09, 21.69], [-10.13, 11.57, 21.78], [-8.09, 13.44, 21.99], [-10.18, 11.54, 24.59], [-8.06, 17.83, 24.59], [-0.03, 4.5, 24.65], [1.99, 6.36, 24.82], [2.03, 9.47, 6.64], [0.01, 6.79, 6.6], [-0.0, 2.26, 7.08], [-2.02, 4.17, 7.07], [0.0, 2.36, 9.72], [-2.02, 8.66, 9.82], [-2.02, 4.26, 9.82], [-0.0, 6.1, 10.04], [-2.02, 4.2, 12.6], [0.0, 1.6, 12.83], [0.0, 6.07, 12.83], [-2.02, 7.94, 13.05], [0.0, 6.04, 15.59], [-2.02, 3.44, 15.82], [-2.02, 7.9, 15.82], [0.0, 0.84, 16.04], [-2.02, 7.87, 18.58], [0.0, 5.27, 18.8], [0.0, 0.8, 18.8], [-2.02, 2.67, 19.03], [0.01, 0.75, 21.55], [-2.01, 7.13, 21.82], [-2.01, 2.62, 21.77], [-0.02, 4.51, 21.95], [-1.98, 2.52, 24.56], [-0.02, 8.94, 24.59], [-3.94, 4.42, 24.68], [-2.07, 6.34, 25.38], [-2.82, 3.28, 36.49], [-1.92, 1.26, 33.71], [0.04, 10.62, 30.64], [-1.96, 1.76, 27.47], [-2.48, 7.01, 36.49], [-1.58, 4.99, 33.71], [-3.75, 5.24, 30.68], [-1.54, 4.95, 28.0], [-2.14, 10.73, 36.49], [-1.24, 8.71, 33.71], [-3.29, 9.0, 30.7], [-1.05, 8.61, 28.01], [-5.85, 5.52, 36.49], [-4.95, 3.5, 33.71], [-3.06, 12.77, 30.73], [-1.4, 12.34, 27.56], [-5.51, 9.24, 36.49], [-4.62, 7.22, 33.71], [-6.64, 7.55, 30.83], [-4.5, 7.13, 27.77], [-5.18, 12.96, 36.49], [-4.28, 10.95, 33.71], [-6.34, 11.31, 30.82], [-4.34, 10.94, 27.94], [-8.89, 7.75, 36.49], [-7.99, 5.73, 33.71], [-6.06, 15.07, 30.74], [-7.96, 6.07, 27.87], [-8.55, 11.48, 36.49], [-7.65, 9.46, 33.71], [-9.79, 9.78, 30.77], [-7.6, 9.54, 28.24], [-8.21, 15.2, 36.49], [-7.31, 13.18, 33.71], [-9.38, 13.49, 30.71], [-6.99, 13.21, 27.91], [-11.92, 9.99, 36.49], [-11.02, 7.97, 33.71], [2.96, 8.32, 30.59], [-6.95, 16.84, 27.84], [0.56, 4.77, 36.49], [-10.69, 11.69, 33.71], [-0.58, 3.02, 30.74], [-10.49, 11.69, 27.55], [0.89, 8.5, 36.49], [1.79, 6.48, 33.71], [-0.28, 6.78, 30.76], [1.86, 6.37, 27.63]], "largest_force_eV_per_A": 0.072}, "notes_on_the_results": {"warnings": ["The Fermi level has reached r²SCAN's own conduction band, whose carriers hold it back, so the barriers are less sure. The edges are read just behind the relaxed atoms."]}, "run_times": ["structure search with the learned potential PET-MAD and D3 (160 atoms): 150 s on 16 vCPUs (Intel Xeon).", "r²SCAN+rVV10 potentials and edges of a bulk crystal in our DFT code (4 atoms): 6 s on 16 vCPUs (Intel Xeon).", "HSE06 band edges of a bulk crystal in our DFT code (4 atoms): 7 s on 16 vCPUs (AMD EPYC).", "r²SCAN+rVV10 relaxation of a slab in our DFT code, 2 runs (112 to 160 atoms): 104 to 1,594 s each on 16 vCPUs (AMD EPYC).", "r²SCAN+rVV10 single point of a slab in our DFT code, 2 runs (112 to 160 atoms): 103 to 371 s each on 16 vCPUs (AMD EPYC).", "r²SCAN+rVV10 relaxation of a slab in our DFT code (48 atoms): 534 s on 16 vCPUs (AMD EPYC).", "r²SCAN+rVV10 single point of a slab in our DFT code (48 atoms): 117 s on 16 vCPUs (AMD EPYC)."]}